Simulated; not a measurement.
{"material": "Cmcm BaPd(010) on C2/c MgGeO₃(110)", "family": "metals on semiconductors and insulators", "design": {"substrate": "MgGeO3", "film": "BaPd", "fit": 1}, "method": "One abrupt interface between two stoichiometric slabs in vacuum, at 0 K, with the film strained to the substrate. Indices are on the axes of each space group's standard setting. Each crystal was relaxed beforehand in r²SCAN+rVV10 in VASP. The learned potential PET-MAD ranked its faces and endings, and with D3 chose the arrangement, and but for magnetic metals and some other magnets set the film's thinning and inner displacements and each slab's far face, which DFT holds as they are. r²SCAN+rVV10 in our DFT code (PAW, 480 eV, dipole correction) relaxed up to 6 Å on each side of the interface, and the same atoms of each slab alone, for up to three pairs of endings. The values are those of the pair with the highest work of separation less the cost of its two cuts, which is the potential's less what the bare slabs gain in DFT. Band edges are those of the unstrained bulk crystals in HSE06, plus any spin–orbit shift from r²SCAN in VASP, lined up by the atoms' potentials in each slab's middle, and followed to the interface along any field there.", "check_against_measurements": {"summary": "The barriers were compared with published measurements on 249 pairs, whatever face was measured and with a pair's two barriers related by its measured gap, and were 0.45 eV off for electrons and 0.53 for holes (root mean square), with the largest misses on wide gaps. Their differences between two substrates under one metal beat predicting none, though for electrons only narrowly without the gaps of over 5 eV, but those between two metals on one substrate didn't: they were 0.44 eV off against 0.38, though 70% of those measured at 0.2 eV or more had the right sign. The works were compared with those of 62 pairs, mostly from liquid drops on ceramics or glass and then raised by 28% (the median by which the solid metals' calculated surface energies exceed their liquids' measured surface tensions), and were 0.76 J/m² too high on average, most of all on nitrides, SiC and diamond, and their differences were worse than predicting none (1.04 against 0.54 J/m²). The dipole is unchecked. Where two metals' barriers were calculated to differ by 0.65 eV or more, the measured difference was typically a third of that, so a ranking of metals is the calculation's, and may not hold in real contacts. The 25 electron barriers that were calculated at 0.6 eV or less, with 1.5 eV or more for holes, were 0.5 eV too low on average. About a fifth of the library was added after this comparison: most of its magnets, ordered alloys and semimetals, every crystal of over 24 atoms, and those with Pr, Nd or a noble gas. Eleven electron barriers with those metals, seven of them Cr's, were then 0.77 eV off, or 0.43 without Cr on BN, which was 2.2 eV too low. Three more were stopped unfinished.", "properties": {"electron barrier": {"bar": "missed, with an error in a change of substrate of 0.63 eV, against a bar of 0.40 and 1.31 for predicting no change", "least_change_taken_as_resolved": "0.65 eV"}, "hole barrier": {"bar": "missed, with an error in a change of substrate of 0.80 eV, against a bar of 0.40 and 1.71 for predicting no change", "least_change_taken_as_resolved": "0.8 eV"}}, "failed": {"a barrier's change between two metals on one substrate": "an error of 0.44 eV, against a bar of 0.40 and 0.38 for predicting no change", "work of separation": "an error in a change of 1.04 J/m², against a bar of 0.45 and 0.54 for predicting no change"}}, "known_limit": "Against measurements of liquid metals on crystals with a gap, this method's works of separation did worse than predicting no change. They are those of ideal, clean faces, and can be many times the measured ones, above all on diamond, SiC and nitrides.", "warnings": ["Nothing tests how far the two crystals would react in time, or whether this interface could be grown. Other faces, endings or oxygen contents can give very different values."], "caution": "Some of these results are doubtful; see the notes after them.", "substrate": {"formula": "MgGeO3", "space_group": "C2/c", "lattice_lengths_A": [9.559, 8.865, 5.145], "face": "(110)", "cells_in_the_ending": 1, "outer_planes_before_relaxing": "O, MgO at 0.6 Å, GeO at 1.2 Å, MgO at 1.6 Å", "on_the_relaxed_bare_face": "each element's outermost atom lies at a depth of 0.0 Å for O, 0.7 Å for Mg and 1.0 Å for Ge", "hse06_gap_eV": 4.59, "r2scan_rvv10_gap_without_spin_orbit_coupling_eV": 3.4, "spin_orbit_coupling_included": true, "bare_ionisation_energy_eV": 8.17, "bare_electron_affinity_eV": 3.58}, "film": {"formula": "BaPd", "space_group": "Cmcm", "lattice_lengths_A": [4.395, 11.812, 4.611], "face": "(010)", "cells_in_the_ending": 1, "outer_planes_before_relaxing": "Ba, Pd at 0.8 Å, Pd at 2.5 Å", "on_the_relaxed_bare_face": "each element's outermost atom lies at a depth of 0.0 Å for Ba and 1.0 Å for Pd", "note": "The lattice lengths are the unstrained crystal's, and the bare levels the strained film's.", "bare_work_function_eV": 2.11}, "fit": "5 cells of BaPd(010) on 3 of MgGeO₃(110), with [10-1] along [1-10], in 99.7 Å² and 220 atoms; the film is strained by +2.6% and −4.1% in the plane and +1.1% along its normal", "values": {"electron_barrier_eV": 0.09, "hole_barrier_eV": 4.49, "work_of_separation_J_per_m2": 0.76, "shortest_distance_across_A": 2.54, "interface_dipole_eV": -1.56}, "standard_errors": {"electron_barrier_eV": 0.2, "hole_barrier_eV": 0.2, "interface_dipole_eV": 0.2}, "definitions": {"electron_barrier_eV": "The substrate's conduction edge less the Fermi level.", "hole_barrier_eV": "The Fermi level less the substrate's valence edge.", "work_of_separation_J_per_m2": "The energy to part the interface into two relaxed slabs, with the film still strained.", "shortest_distance_across_A": "The shortest distance between an atom of the substrate and one of the film.", "interface_dipole_eV": "How far joining raises the film's levels against the substrate's, from where a common vacuum level puts them.", "standard_errors": "Rough allowances for tied endings, a field in a slab, charge in r²SCAN's bands or a semimetal's gap on the k-mesh. They aren't statistical, and leave out the method's own error."}, "search": ["the learned potential PET-MAD, with D3's dispersion, relaxed 32 placings, and has a work of separation of 0.90 J/m² for this one", "MgGeO₃ ends, before relaxing and in one cell of its face, in O, MgO at 0.6 Å, GeO at 1.2 Å, MgO at 1.6 Å", "BaPd ends, before relaxing and in one cell of its face, in Ba, Pd at 0.8 Å, Pd at 2.5 Å"], "other_endings": [], "bonding": "shortest distance across 2.54 Å (Ba–O, the film's atom first); contacts within 1.17 times their covalent radii and 0.7 Å of both atoms' shortest: Ba–O 7.0 per nm² at 2.54–3.26 Å, Pd–Mg 1.0 per nm² at 3.25 Å, Ba–Ge 1.0 per nm² at 3.42 Å, Ba–Mg 1.0 per nm² at 3.52 Å", "structure": {"cell_A": [[-0.867, 6.461, 0.0], [-15.436, 0.0, 0.0], [0.0, 0.0, 44.8]], "symbols": "O Mg O Ge O Mg O O Ge O O Ge O O Mg O Ge O Mg O O Mg O Ge O Mg O O Ge O O Ge O O Mg O Ge O Mg O O Mg O Ge O Mg O O Ge O O Ge O O Mg O Ge O Mg O O Mg O Ge O Mg O O Ge O O Ge O O Mg O Ge O Mg O O Mg O Ge O Mg O O Ge O O Ge O O Mg O Ge O Mg O O Mg O Ge O Mg O O Ge O O Ge O O Mg O Ge O Mg O O Mg O Ge O Mg O O Ge O O Ge O O Mg O Ge O Mg O O Mg O Ge O Mg O O Ge O O Ge O O Mg O Ge O Mg O O Mg O Ge O Mg O O Ge O O Ge O O Mg O Ge O Mg O Ba Pd Pd Ba Ba Pd Pd Ba Ba Pd Pd Ba Ba Pd Pd Ba Ba Pd Pd Ba Ba Pd Pd Ba Ba Pd Pd Ba Ba Pd Pd Ba Ba Pd Pd Ba Ba Pd Pd Ba", "substrate_atoms": 180, "positions_from_the_learned_potential_A": [[-6.72, 6.32, 7.13], [-6.56, 1.53, 7.79], [-7.31, 3.43, 7.76], [-6.63, 4.98, 8.15], [-8.28, 1.02, 8.49], [-8.94, 2.86, 8.92], [-10.05, 4.7, 8.74], [-5.54, 1.97, 9.42], [-9.21, 6.11, 9.51], [-7.52, 5.46, 9.71], [-7.99, 2.82, 10.73], [-6.3, 2.24, 10.93], [-9.93, 6.4, 11.05], [-10.58, 3.66, 11.61], [-6.48, 5.56, 11.67], [-6.4, 0.99, 12.12], [-8.89, 3.4, 12.18], [-8.14, 4.87, 12.59], [-8.17, 0.2, 12.88], [-8.98, 2.1, 13.31], [-10.79, 5.88, 13.64], [-5.59, 1.31, 14.06], [-6.48, 3.11, 14.36], [-10.88, 4.58, 14.8], [-7.35, 0.52, 14.8], [-8.17, 2.4, 15.21], [-9.18, 4.31, 15.35], [-9.85, 1.5, 15.87], [-8.31, 5.74, 16.03], [-6.61, 5.17, 16.27], [-7.15, 2.42, 17.13], [-5.45, 1.85, 17.37], [-9.06, 6.09, 17.52], [-9.73, 3.29, 18.04], [-10.74, 5.2, 18.18], [-5.54, 0.62, 18.6], [-8.02, 3.01, 18.6], [-7.27, 4.49, 19.04], [-8.17, 6.28, 19.33], [-8.12, 1.72, 19.76], [-9.92, 5.5, 20.09], [-9.87, 0.93, 20.51], [-5.64, 2.71, 20.83], [-10.02, 4.2, 21.21], [-6.49, 0.15, 21.33], [-7.32, 2.03, 21.66], [-8.35, 3.94, 21.9], [-8.95, 1.1, 22.4], [-7.46, 5.37, 22.53], [-10.91, 4.77, 22.69], [-6.23, 2.11, 23.7], [-9.71, 1.41, 23.9], [-8.14, 5.62, 24.11], [-8.88, 2.87, 24.65], [-9.93, 4.75, 24.46], [-9.77, 0.11, 25.05], [-7.16, 2.62, 25.16], [-6.39, 4.1, 25.71], [-7.09, 6.09, 25.79], [-7.09, 1.36, 26.34], [-1.58, 6.32, 7.13], [-1.41, 1.53, 7.79], [-2.16, 3.43, 7.76], [-1.49, 4.98, 8.15], [-3.13, 1.02, 8.49], [-3.79, 2.86, 8.92], [-4.91, 4.7, 8.74], [-0.39, 1.97, 9.42], [-4.07, 6.11, 9.51], [-2.38, 5.46, 9.71], [-2.85, 2.82, 10.73], [-1.16, 2.24, 10.93], [-4.78, 6.4, 11.05], [-5.44, 3.66, 11.61], [-1.33, 5.56, 11.67], [-1.26, 0.99, 12.12], [-3.75, 3.4, 12.18], [-3.0, 4.87, 12.59], [-3.02, 0.2, 12.88], [-3.84, 2.1, 13.31], [-5.64, 5.88, 13.64], [-0.45, 1.31, 14.06], [-1.34, 3.11, 14.36], [-5.73, 4.58, 14.8], [-2.2, 0.52, 14.8], [-3.02, 2.4, 15.21], [-4.03, 4.31, 15.35], [-4.7, 1.5, 15.87], [-3.16, 5.74, 16.03], [-1.46, 5.17, 16.27], [-2.01, 2.42, 17.13], [-0.31, 1.85, 17.37], [-3.91, 6.09, 17.52], [-4.58, 3.29, 18.04], [-5.59, 5.2, 18.18], [-0.4, 0.62, 18.6], [-2.88, 3.01, 18.6], [-2.13, 4.49, 19.04], [-3.02, 6.28, 19.33], [-2.97, 1.72, 19.76], [-4.77, 5.5, 20.09], [-4.73, 0.93, 20.51], [-0.47, 2.71, 20.83], [-4.9, 4.19, 21.19], [-1.34, 0.15, 21.29], [-2.16, 2.04, 21.64], [-3.21, 3.91, 21.82], [-3.81, 1.16, 22.37], [-2.32, 5.33, 22.43], [-5.77, 4.76, 22.69], [-1.1, 2.15, 23.68], [-4.53, 1.48, 23.88], [-3.06, 5.59, 23.96], [-3.7, 2.9, 24.68], [-4.8, 4.74, 24.44], [-4.56, 0.14, 24.99], [-1.97, 2.67, 25.19], [-1.2, 4.17, 25.69], [-2.06, 6.06, 25.54], [-1.88, 1.3, 26.23], [-11.87, 6.32, 7.13], [-11.7, 1.53, 7.79], [-12.45, 3.43, 7.76], [-11.78, 4.98, 8.15], [-13.42, 1.02, 8.49], [-14.08, 2.86, 8.92], [-15.2, 4.7, 8.74], [-10.68, 1.97, 9.42], [-14.36, 6.11, 9.51], [-12.67, 5.46, 9.71], [-13.14, 2.82, 10.73], [-11.45, 2.24, 10.93], [-15.07, 6.4, 11.05], [-15.73, 3.66, 11.61], [-11.62, 5.56, 11.67], [-11.55, 0.99, 12.12], [-14.04, 3.4, 12.18], [-13.29, 4.87, 12.59], [-13.31, 0.2, 12.88], [-14.13, 2.1, 13.31], [-15.93, 5.88, 13.64], [-10.74, 1.31, 14.06], [-11.63, 3.11, 14.36], [-16.03, 4.58, 14.8], [-12.49, 0.52, 14.8], [-13.31, 2.4, 15.21], [-14.32, 4.31, 15.35], [-14.99, 1.5, 15.87], [-13.45, 5.74, 16.03], [-11.75, 5.17, 16.27], [-12.3, 2.42, 17.13], [-10.6, 1.85, 17.37], [-14.2, 6.09, 17.52], [-14.87, 3.29, 18.04], [-15.88, 5.2, 18.18], [-10.69, 0.62, 18.6], [-13.17, 3.01, 18.6], [-12.42, 4.49, 19.04], [-13.31, 6.28, 19.33], [-13.26, 1.72, 19.76], [-15.06, 5.5, 20.09], [-15.02, 0.93, 20.51], [-10.75, 2.72, 20.83], [-15.15, 4.18, 21.19], [-11.63, 0.14, 21.3], [-12.44, 2.03, 21.64], [-13.49, 3.93, 21.86], [-14.1, 1.15, 22.35], [-12.59, 5.36, 22.5], [-16.07, 4.76, 22.66], [-11.37, 2.09, 23.61], [-14.85, 1.48, 23.84], [-13.3, 5.62, 24.05], [-14.01, 2.91, 24.61], [-15.06, 4.78, 24.39], [-14.9, 0.14, 24.93], [-12.28, 2.62, 25.07], [-11.51, 4.08, 25.64], [-12.39, 5.96, 25.83], [-12.23, 1.32, 26.18], [-15.23, 1.62, 37.67], [-12.24, 2.26, 36.69], [-13.52, 0.32, 35.17], [-13.96, 3.55, 34.33], [-13.48, 0.33, 31.71], [-13.94, 3.67, 30.92], [-15.22, 1.61, 29.57], [-15.65, 4.74, 28.41], [-3.23, 4.2, 37.67], [-15.67, 4.84, 36.69], [-1.52, 2.9, 35.17], [-1.95, 6.13, 34.33], [-1.53, 2.89, 31.75], [-1.94, 6.04, 30.93], [-3.25, 4.13, 29.38], [-2.85, 0.9, 28.55], [-9.23, 2.91, 37.67], [-6.23, 3.55, 36.69], [-7.52, 1.61, 35.17], [-7.96, 4.84, 34.33], [-7.52, 1.59, 31.75], [-7.96, 4.89, 30.95], [-9.2, 2.97, 29.52], [-9.65, 6.44, 28.27], [-5.8, 0.32, 37.67], [-2.8, 0.97, 36.69], [-4.95, 5.49, 35.17], [-4.52, 2.25, 34.33], [-4.97, 5.42, 31.71], [-4.58, 2.16, 30.94], [-5.81, 0.12, 29.25], [-6.21, 3.36, 28.39], [-12.67, 5.49, 37.67], [-9.67, 6.14, 36.69], [-10.95, 4.2, 35.17], [-10.52, 0.96, 34.33], [-10.96, 4.27, 31.69], [-10.51, 0.94, 30.88], [-12.66, 5.58, 29.13], [-12.17, 2.41, 28.49]], "relaxed_positions_A": [[-6.72, 6.32, 7.13], [-6.56, 1.53, 7.79], [-7.31, 3.43, 7.76], [-6.63, 4.98, 8.15], [-8.28, 1.02, 8.49], [-8.94, 2.86, 8.92], [-10.05, 4.7, 8.74], [-5.54, 1.97, 9.42], [-9.21, 6.11, 9.51], [-7.52, 5.46, 9.71], [-7.99, 2.82, 10.73], [-6.3, 2.24, 10.93], [-9.93, 6.4, 11.05], [-10.58, 3.66, 11.61], [-6.48, 5.56, 11.67], [-6.4, 0.99, 12.12], [-8.89, 3.4, 12.18], [-8.14, 4.87, 12.59], [-8.17, 0.2, 12.88], [-8.98, 2.1, 13.31], [-10.79, 5.88, 13.64], [-5.59, 1.31, 14.06], [-6.48, 3.11, 14.36], [-10.88, 4.58, 14.8], [-7.35, 0.52, 14.8], [-8.17, 2.4, 15.21], [-9.18, 4.31, 15.35], [-9.85, 1.5, 15.87], [-8.31, 5.74, 16.03], [-6.61, 5.17, 16.27], [-7.15, 2.42, 17.13], [-5.45, 1.85, 17.37], [-9.06, 6.09, 17.52], [-9.73, 3.29, 18.04], [-10.74, 5.2, 18.18], [-5.54, 0.62, 18.6], [-8.02, 3.01, 18.6], [-7.27, 4.49, 19.04], [-8.17, 6.28, 19.33], [-8.12, 1.72, 19.76], [-9.92, 5.5, 20.09], [-9.87, 0.93, 20.51], [-5.64, 2.72, 20.8], [-10.01, 4.19, 21.23], [-6.49, 0.14, 21.31], [-7.3, 2.02, 21.7], [-8.34, 3.94, 21.86], [-8.97, 1.11, 22.38], [-7.46, 5.37, 22.53], [-10.9, 4.77, 22.69], [-6.25, 2.09, 23.66], [-9.71, 1.42, 23.89], [-8.14, 5.63, 24.1], [-8.88, 2.88, 24.61], [-9.93, 4.77, 24.5], [-9.77, 0.13, 25.07], [-7.17, 2.62, 25.14], [-6.38, 4.1, 25.68], [-7.09, 6.09, 25.83], [-7.08, 1.37, 26.33], [-1.58, 6.32, 7.13], [-1.41, 1.53, 7.79], [-2.16, 3.43, 7.76], [-1.49, 4.98, 8.15], [-3.13, 1.02, 8.49], [-3.79, 2.86, 8.92], [-4.91, 4.7, 8.74], [-0.39, 1.97, 9.42], [-4.07, 6.11, 9.51], [-2.38, 5.46, 9.71], [-2.85, 2.82, 10.73], [-1.16, 2.24, 10.93], [-4.78, 6.4, 11.05], [-5.44, 3.66, 11.61], [-1.33, 5.56, 11.67], [-1.26, 0.99, 12.12], [-3.75, 3.4, 12.18], [-3.0, 4.87, 12.59], [-3.02, 0.2, 12.88], [-3.84, 2.1, 13.31], [-5.64, 5.88, 13.64], [-0.45, 1.31, 14.06], [-1.34, 3.11, 14.36], [-5.73, 4.58, 14.8], [-2.2, 0.52, 14.8], [-3.02, 2.4, 15.21], [-4.03, 4.31, 15.35], [-4.7, 1.5, 15.87], [-3.16, 5.74, 16.03], [-1.46, 5.17, 16.27], [-2.01, 2.42, 17.13], [-0.31, 1.85, 17.37], [-3.91, 6.09, 17.52], [-4.58, 3.29, 18.04], [-5.59, 5.2, 18.18], [-0.4, 0.62, 18.6], [-2.88, 3.01, 18.6], [-2.13, 4.49, 19.04], [-3.02, 6.28, 19.33], [-2.97, 1.72, 19.76], [-4.77, 5.5, 20.09], [-4.73, 0.93, 20.51], [-0.48, 2.72, 20.78], [-4.89, 4.18, 21.21], [-1.34, 0.14, 21.27], [-2.15, 2.03, 21.68], [-3.2, 3.91, 21.79], [-3.82, 1.17, 22.35], [-2.31, 5.33, 22.44], [-5.76, 4.76, 22.69], [-1.12, 2.14, 23.65], [-4.54, 1.48, 23.87], [-3.05, 5.59, 23.96], [-3.71, 2.91, 24.66], [-4.8, 4.76, 24.49], [-4.56, 0.15, 24.98], [-1.98, 2.68, 25.18], [-1.19, 4.17, 25.67], [-2.08, 6.06, 25.57], [-1.89, 1.32, 26.22], [-11.87, 6.32, 7.13], [-11.7, 1.53, 7.79], [-12.45, 3.43, 7.76], [-11.78, 4.98, 8.15], [-13.42, 1.02, 8.49], [-14.08, 2.86, 8.92], [-15.2, 4.7, 8.74], [-10.68, 1.97, 9.42], [-14.36, 6.11, 9.51], [-12.67, 5.46, 9.71], [-13.14, 2.82, 10.73], [-11.45, 2.24, 10.93], [-15.07, 6.4, 11.05], [-15.73, 3.66, 11.61], [-11.62, 5.56, 11.67], [-11.55, 0.99, 12.12], [-14.04, 3.4, 12.18], [-13.29, 4.87, 12.59], [-13.31, 0.2, 12.88], [-14.13, 2.1, 13.31], [-15.93, 5.88, 13.64], [-10.74, 1.31, 14.06], [-11.63, 3.11, 14.36], [-16.03, 4.58, 14.8], [-12.49, 0.52, 14.8], [-13.31, 2.4, 15.21], [-14.32, 4.31, 15.35], [-14.99, 1.5, 15.87], [-13.45, 5.74, 16.03], [-11.75, 5.17, 16.27], [-12.3, 2.42, 17.13], [-10.6, 1.85, 17.37], [-14.2, 6.09, 17.52], [-14.87, 3.29, 18.04], [-15.88, 5.2, 18.18], [-10.69, 0.62, 18.6], [-13.17, 3.01, 18.6], [-12.42, 4.49, 19.04], [-13.31, 6.28, 19.33], [-13.26, 1.72, 19.76], [-15.06, 5.5, 20.09], [-15.02, 0.93, 20.51], [-10.76, 2.73, 20.79], [-15.15, 4.18, 21.2], [-11.63, 0.13, 21.28], [-12.43, 2.02, 21.67], [-13.47, 3.93, 21.82], [-14.12, 1.17, 22.33], [-12.59, 5.36, 22.49], [-16.05, 4.76, 22.66], [-11.39, 2.07, 23.58], [-14.86, 1.49, 23.84], [-13.3, 5.63, 24.04], [-14.02, 2.92, 24.59], [-15.06, 4.79, 24.43], [-14.92, 0.14, 24.91], [-12.28, 2.63, 25.06], [-11.51, 4.09, 25.61], [-12.4, 5.96, 25.85], [-12.23, 1.33, 26.17], [-15.25, 1.62, 37.71], [-12.25, 2.27, 36.73], [-13.53, 0.33, 35.21], [-13.97, 3.55, 34.37], [-13.49, 0.33, 31.73], [-13.96, 3.67, 30.93], [-15.24, 1.61, 29.59], [-15.71, 4.69, 28.38], [-3.24, 4.21, 37.71], [-15.68, 4.85, 36.73], [-1.53, 2.91, 35.21], [-1.97, 6.14, 34.37], [-1.54, 2.9, 31.8], [-1.95, 6.06, 30.96], [-3.27, 4.19, 29.36], [-2.86, 0.98, 28.54], [-9.24, 2.92, 37.71], [-6.25, 3.56, 36.73], [-7.53, 1.62, 35.21], [-7.97, 4.85, 34.37], [-7.54, 1.6, 31.75], [-7.98, 4.9, 30.94], [-9.21, 2.98, 29.47], [-9.67, 6.5, 28.18], [-5.81, 0.33, 37.71], [-2.81, 0.98, 36.73], [-4.96, 5.5, 35.21], [-4.53, 2.26, 34.37], [-5.0, 5.44, 31.73], [-4.58, 2.2, 30.93], [-5.83, 0.13, 29.23], [-6.23, 3.35, 28.34], [-12.68, 5.5, 37.71], [-9.68, 6.14, 36.73], [-10.97, 4.2, 35.21], [-10.53, 0.97, 34.37], [-10.97, 4.28, 31.69], [-10.52, 0.94, 30.86], [-12.68, 5.59, 29.06], [-12.2, 2.41, 28.47]], "largest_force_eV_per_A": 0.024}, "notes_on_the_results": {"warnings": ["The Fermi level has reached r²SCAN's own conduction band, whose carriers hold it back, so the barriers are less sure. The edges are read just behind the relaxed atoms."]}, "run_times": ["structure search with the learned potential PET-MAD and D3 (220 atoms): 383 s on 16 vCPUs (Intel Xeon).", "r²SCAN+rVV10 potentials and edges of a bulk crystal in our DFT code (20 atoms): 7 s on 16 vCPUs (AMD EPYC).", "HSE06 band edges of a bulk crystal in our DFT code (20 atoms): 10 s on 16 vCPUs (AMD EPYC).", "r²SCAN+rVV10 relaxation of a slab in our DFT code, 2 runs (180 to 220 atoms): 424 to 2,073 s each on 16 vCPUs (Intel Xeon).", "r²SCAN+rVV10 single point of a slab in our DFT code (220 atoms): 484 s on 60 vCPUs (Intel Xeon).", "r²SCAN+rVV10 single point of a slab in our DFT code (180 atoms): 219 s on 16 vCPUs (AMD EPYC).", "r²SCAN+rVV10 relaxation of a slab in our DFT code (40 atoms): 117 s on 16 vCPUs (AMD EPYC).", "r²SCAN+rVV10 single point of a slab in our DFT code (40 atoms): 196 s on 16 vCPUs (AMD EPYC)."]}